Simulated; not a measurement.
{"material": "P4₂/nmc ZrO₂(100) on Fd-3m Gd₂Sn₂O₇(110)", "family": "junctions of semiconductors and insulators", "design": {"substrate": "Gd2Sn2O7", "film": "ZrO2 P4_2/nmc", "fit": 1}, "method": "One abrupt interface between two stoichiometric slabs in vacuum, at 0 K, with the film strained to the substrate. Indices are on the axes of each space group's standard setting. Each crystal was relaxed beforehand in r²SCAN+rVV10 in VASP. The learned potential PET-MAD ranked its faces and endings, and with D3 chose the arrangement, and but for magnetic metals and some other magnets set the film's thinning and inner displacements and each slab's far face, which DFT holds as they are. r²SCAN+rVV10 in our DFT code (PAW, 480 eV, dipole correction) relaxed up to 6 Å on each side of the interface, and the same atoms of each slab alone, for up to three pairs of endings. The values are those of the pair with the highest work of separation less the cost of its two cuts, which is the potential's less what the bare slabs gain in DFT. Band edges are those of the unstrained bulk crystals in HSE06, plus any spin–orbit shift from r²SCAN in VASP, lined up by the atoms' potentials in each slab's middle, and followed to the interface along any field there.", "check_against_measurements": {"summary": "The valence offsets were compared with published measurements on 103 pairs, whatever face was measured, and the conduction offsets on 40, many of them derived from measured gaps. They were 0.91 and 0.93 eV off (root mean square). Half of the valence offsets were within 0.38 eV, but 19 missed by over 1 eV, and the worst by 3.9 eV. Sorted afterwards, those with a face that is said to be made neutral by a partly filled plane, or with a warning of a field, did no better than predicting no change, and those with a gap of over 6 eV were about 1.2 eV off. The work and the dipole are unchecked. About a fifth of the library was added after this comparison: most of its magnets, ordered alloys and semimetals, every crystal of over 24 atoms, and those with Pr, Nd or a noble gas.", "properties": {"valence offset": {"bar": "missed, with a mean error in a change of 0.92 eV, against a bar of 0.35 and 1.76 for predicting no change", "least_change_taken_as_resolved": "0.95 eV"}, "conduction offset": {"bar": "missed, with a mean error in a change of 0.70 eV, against a bar of 0.35 and 1.42 for predicting no change", "least_change_taken_as_resolved": "0.95 eV"}}}, "known_limit": "Where our DFT code holds a lanthanide's 4f shell in the core, it uses pslibrary's PAW files with an added f projector. That projector was set by agreement with VASP, so a repeat in VASP isn't wholly independent.", "warnings": ["The 4f electrons of Gd are held in the core, as for a trivalent atom, by pslibrary's PAW files with an added f projector that was set by agreement with VASP.", "Nothing tests how far the two crystals would react in time, or whether this interface could be grown. Other faces, endings or oxygen contents can give very different values."], "caution": "Some of these results are doubtful; see the notes after them.", "substrate": {"formula": "Gd2Sn2O7", "space_group": "Fd-3m", "lattice_lengths_A": [10.43, 10.43, 10.43], "face": "(110)", "cells_in_the_ending": 1, "outer_planes_before_relaxing": "GdSnO₂, O₂ at 0.6 Å, Gd₂Sn₂O₆ at 2.1 Å (the cut goes through a plane of Gd₂Sn₂O₄, and leaves it partly filled, with GdSnO₂)", "on_the_relaxed_bare_face": "each element's outermost atom lies at a depth of 0.0 Å for O, 0.3 Å for Sn and 0.3 Å for Gd", "hse06_gap_eV": 4.56, "r2scan_rvv10_gap_without_spin_orbit_coupling_eV": 3.6, "spin_orbit_coupling_included": true, "bare_ionisation_energy_eV": 7.09, "bare_electron_affinity_eV": 2.53}, "film": {"formula": "ZrO2", "space_group": "P4_2/nmc", "lattice_lengths_A": [3.596, 3.596, 5.201], "face": "(100)", "cells_in_the_ending": 1, "outer_planes_before_relaxing": "ZrO₂, ZrO₂ at 1.8 Å", "on_the_relaxed_bare_face": "each element's outermost atom lies at a depth of 0.0 Å for O and 0.3 Å for Zr", "note": "The lattice lengths are the unstrained crystal's, and the bare levels the strained film's.", "hse06_gap_eV": 5.69, "r2scan_rvv10_gap_without_spin_orbit_coupling_eV": 4.58, "spin_orbit_coupling_included": true, "bare_ionisation_energy_eV": 6.92, "bare_electron_affinity_eV": 1.23}, "fit": "4 cells of ZrO₂(100) on 1 of Gd₂Sn₂O₇(110), with [010] along [1-10], in 76.9 Å² and 242 atoms; the film is strained by +2.5% and +0.3% in the plane and −1.1% along its normal", "values": {"valence_offset_eV": 0.46, "conduction_offset_eV": 1.6, "work_of_separation_J_per_m2": 1.83, "shortest_distance_across_A": 1.96, "interface_dipole_eV": 0.29, "alignment": "staggered (type II), with the lower conduction edge in Gd₂Sn₂O₇ and the higher valence edge in ZrO₂"}, "standard_errors": {}, "definitions": {"valence_offset_eV": "The film's valence edge less the substrate's.", "conduction_offset_eV": "The film's conduction edge less the substrate's.", "work_of_separation_J_per_m2": "The energy to part the interface into two relaxed slabs, with the film still strained.", "shortest_distance_across_A": "The shortest distance between an atom of the substrate and one of the film.", "interface_dipole_eV": "How far joining raises the film's levels against the substrate's, from where a common vacuum level puts them."}, "search": ["the learned potential PET-MAD, with D3's dispersion, relaxed 32 placings, and has a work of separation of 1.89 J/m² for this one", "Gd₂Sn₂O₇ ends, before relaxing and in one cell of its face, in GdSnO₂, O₂ at 0.6 Å, Gd₂Sn₂O₆ at 2.1 Å (the cut goes through a plane of Gd₂Sn₂O₄, and leaves it partly filled, with GdSnO₂)", "ZrO₂ ends, before relaxing and in one cell of its face, in ZrO₂, ZrO₂ at 1.8 Å", "the potential has no spin, and was given Y in place of Gd"], "other_endings": [], "bonding": "shortest distance across 1.96 Å (O–Sn, the film's atom first); contacts within 1.17 times their covalent radii and 0.7 Å of both atoms' shortest: O–Sn 1.3 per nm² at 1.96 Å, Zr–O 5.2 per nm² at 2.14–2.67 Å, O–Gd 2.6 per nm² at 2.23–2.32 Å", "structure": {"cell_A": [[7.375, 0.0, 0.0], [0.0, 10.43, 0.0], [0.0, 0.0, 51.84]], "symbols": "O O Gd Sn O O Gd Gd Sn Sn O O O O O O O O O O Gd Gd Sn Sn O O O O Gd Gd Sn Sn O O O O O O O O O O Gd Gd Sn Sn O O O O Gd Gd Sn Sn O O O O O O O O O O Gd Gd Sn Sn O O O O Gd Gd Sn Sn O O O O O O O O O O Gd Gd Sn Sn O O O O Gd Gd Sn Sn O O O O O O O O Gd Sn O O Zr O O Zr O O Zr O O Zr O O Zr O O Zr O O Zr O O Zr O O Zr O O Zr O O Zr O O Zr O O Zr O O Zr O O Zr O O Zr O O Zr O O Zr O O Zr O O Zr O O Zr O O Zr O O Zr O O Zr O O Zr O O Zr O O Zr O O Zr O O Zr O O Zr O O Zr O O Zr O O Zr O O Zr O O Zr O O Zr O O Zr O O Zr O O Zr O O Zr O O Zr O O Zr O O Zr O O Zr O O", "substrate_atoms": 110, "positions_from_the_learned_potential_A": [[5.66, 2.61, 6.81], [1.72, 2.61, 6.81], [3.69, 3.91, 7.11], [7.37, 3.71, 7.07], [1.5, 5.18, 7.23], [5.88, 5.18, 7.23], [1.85, 1.31, 8.83], [5.52, 1.32, 8.83], [1.76, 6.42, 8.8], [5.62, 6.42, 8.8], [3.69, 2.79, 8.88], [7.37, 0.16, 8.92], [7.37, 7.39, 8.77], [3.69, 5.89, 8.46], [7.37, 2.98, 8.91], [3.69, 10.33, 8.75], [1.62, 5.19, 10.39], [2.15, 7.84, 10.22], [5.23, 7.84, 10.22], [5.76, 5.19, 10.39], [7.37, 9.18, 10.54], [3.69, 3.81, 10.78], [0.0, 3.9, 10.68], [3.69, 9.18, 10.49], [5.79, 2.62, 10.95], [5.26, 10.4, 10.95], [2.11, 10.4, 10.95], [1.59, 2.62, 10.95], [5.53, 6.52, 12.47], [1.84, 6.52, 12.47], [5.53, 1.3, 12.47], [1.84, 1.3, 12.47], [0.0, 7.82, 12.47], [3.69, 5.21, 12.47], [3.69, 2.21, 12.47], [0.0, 0.4, 12.47], [3.69, 8.22, 12.47], [0.0, 4.82, 12.47], [5.25, 0.0, 14.03], [5.81, 2.61, 14.03], [1.56, 2.61, 14.03], [2.12, 0.0, 14.03], [3.69, 3.91, 14.32], [0.0, 9.13, 14.32], [3.69, 9.13, 14.32], [0.0, 3.91, 14.32], [2.12, 7.82, 14.6], [1.56, 5.21, 14.6], [5.81, 5.21, 14.6], [5.25, 7.82, 14.6], [1.84, 1.3, 16.16], [5.53, 1.3, 16.16], [1.84, 6.52, 16.16], [5.53, 6.52, 16.16], [3.69, 2.61, 16.16], [0.0, 0.0, 16.16], [0.0, 7.43, 16.16], [3.69, 5.61, 16.16], [0.0, 3.0, 16.16], [3.69, 10.03, 16.16], [1.56, 5.21, 17.72], [2.12, 7.82, 17.72], [5.25, 7.82, 17.72], [5.81, 5.21, 17.72], [0.0, 9.13, 18.0], [3.69, 3.91, 18.0], [0.0, 3.91, 18.0], [3.69, 9.13, 18.0], [5.81, 2.61, 18.28], [5.25, 0.0, 18.28], [2.12, 0.0, 18.28], [1.56, 2.61, 18.28], [5.51, 6.58, 19.8], [1.86, 6.58, 19.8], [5.55, 1.28, 19.81], [1.83, 1.28, 19.82], [7.37, 7.83, 19.86], [3.68, 5.25, 19.78], [3.69, 2.2, 19.82], [0.0, 0.38, 19.8], [3.69, 8.22, 19.91], [0.0, 4.87, 19.84], [5.27, 10.4, 21.34], [5.83, 2.62, 21.34], [1.54, 2.61, 21.35], [2.12, 10.39, 21.33], [3.69, 3.81, 21.49], [0.0, 9.18, 21.79], [3.69, 9.19, 21.83], [7.37, 3.94, 21.63], [2.13, 7.86, 22.12], [1.66, 5.18, 21.95], [5.71, 5.19, 21.92], [5.26, 7.87, 22.13], [1.89, 1.34, 23.38], [5.5, 1.35, 23.38], [1.79, 6.43, 23.51], [5.61, 6.42, 23.5], [3.69, 2.84, 23.39], [0.0, 0.23, 23.32], [0.01, 7.33, 23.6], [3.69, 6.0, 23.95], [7.35, 3.17, 23.48], [3.69, 10.36, 23.53], [1.52, 5.29, 25.24], [5.86, 5.22, 25.18], [3.7, 3.93, 25.33], [7.37, 3.76, 25.37], [5.6, 2.38, 25.46], [1.71, 2.36, 25.4], [5.41, 1.13, 44.71], [7.26, 0.03, 45.03], [7.26, 2.46, 44.99], [7.26, 9.01, 43.47], [5.41, 10.21, 43.21], [5.42, 2.43, 43.19], [5.4, 1.53, 41.29], [7.25, 0.63, 41.27], [7.27, 3.21, 41.44], [7.26, 9.44, 39.62], [5.41, 0.0, 39.62], [5.41, 2.62, 39.62], [5.41, 1.59, 37.84], [7.26, 0.6, 37.84], [7.26, 3.19, 37.84], [7.26, 9.44, 36.07], [5.41, 0.0, 36.07], [5.41, 2.62, 36.06], [5.41, 1.59, 34.29], [7.26, 0.6, 34.29], [7.26, 3.19, 34.29], [7.26, 9.44, 32.51], [5.41, 0.0, 32.51], [5.41, 2.62, 32.51], [5.41, 1.54, 30.79], [7.24, 0.58, 30.8], [7.25, 3.18, 30.78], [7.18, 9.34, 28.72], [5.33, 10.34, 28.95], [5.49, 2.59, 28.97], [5.31, 1.42, 27.32], [7.24, 0.58, 27.27], [0.1, 3.2, 27.25], [5.41, 6.35, 44.71], [7.26, 5.24, 45.03], [7.26, 7.68, 44.99], [7.26, 3.8, 43.47], [5.41, 4.99, 43.21], [5.42, 7.65, 43.19], [5.4, 6.74, 41.29], [7.25, 5.84, 41.27], [7.27, 8.42, 41.44], [7.26, 4.23, 39.62], [5.41, 5.22, 39.62], [5.41, 7.84, 39.62], [5.41, 6.81, 37.84], [7.26, 5.81, 37.84], [7.26, 8.41, 37.84], [7.26, 4.23, 36.07], [5.41, 5.22, 36.07], [5.41, 7.84, 36.06], [5.41, 6.81, 34.29], [7.26, 5.81, 34.29], [7.26, 8.41, 34.29], [7.26, 4.23, 32.51], [5.41, 5.22, 32.51], [5.41, 7.84, 32.51], [5.51, 6.77, 30.78], [7.33, 5.78, 30.71], [7.21, 8.4, 30.7], [7.36, 4.22, 29.01], [5.45, 5.19, 29.01], [5.24, 7.77, 29.03], [5.52, 6.7, 27.35], [7.35, 5.8, 27.49], [6.77, 8.28, 27.05], [1.73, 1.13, 44.71], [3.57, 0.03, 45.03], [3.57, 2.46, 44.99], [3.57, 9.01, 43.47], [1.73, 10.21, 43.21], [1.73, 2.43, 43.19], [1.72, 1.53, 41.29], [3.57, 0.63, 41.27], [3.58, 3.21, 41.44], [3.57, 9.44, 39.62], [1.73, 0.0, 39.62], [1.73, 2.62, 39.62], [1.72, 1.59, 37.84], [3.57, 0.6, 37.84], [3.57, 3.19, 37.84], [3.57, 9.44, 36.07], [1.73, 0.0, 36.07], [1.73, 2.62, 36.06], [1.72, 1.59, 34.29], [3.57, 0.6, 34.29], [3.57, 3.19, 34.29], [3.57, 9.44, 32.51], [1.73, 0.0, 32.51], [1.73, 2.62, 32.51], [1.7, 1.5, 30.8], [3.56, 0.65, 30.88], [3.65, 3.21, 30.75], [3.49, 9.23, 28.66], [1.71, 10.36, 28.93], [1.73, 2.61, 29.06], [1.73, 1.51, 27.35], [3.53, 0.36, 27.14], [3.6, 2.88, 27.28], [1.73, 6.35, 44.71], [3.57, 5.24, 45.03], [3.57, 7.68, 44.99], [3.57, 3.8, 43.47], [1.73, 4.99, 43.21], [1.73, 7.65, 43.19], [1.72, 6.74, 41.29], [3.57, 5.84, 41.27], [3.58, 8.42, 41.44], [3.57, 4.23, 39.62], [1.73, 5.22, 39.62], [1.73, 7.84, 39.62], [1.72, 6.81, 37.84], [3.57, 5.81, 37.84], [3.57, 8.41, 37.84], [3.57, 4.23, 36.07], [1.73, 5.22, 36.07], [1.73, 7.84, 36.06], [1.72, 6.81, 34.29], [3.57, 5.81, 34.29], [3.57, 8.41, 34.29], [3.57, 4.23, 32.51], [1.73, 5.22, 32.51], [1.73, 7.84, 32.51], [1.82, 6.87, 30.73], [3.61, 5.87, 30.83], [3.37, 8.49, 30.68], [3.7, 4.07, 28.93], [1.92, 5.19, 28.96], [1.61, 7.79, 28.83], [1.95, 6.48, 27.29], [3.7, 5.43, 27.09], [3.5, 7.93, 27.07]], "relaxed_positions_A": [[5.66, 2.61, 6.81], [1.72, 2.61, 6.81], [3.69, 3.91, 7.11], [7.37, 3.71, 7.07], [1.5, 5.18, 7.23], [5.88, 5.18, 7.23], [1.85, 1.31, 8.83], [5.52, 1.32, 8.83], [1.76, 6.42, 8.8], [5.62, 6.42, 8.8], [3.69, 2.79, 8.88], [7.37, 0.16, 8.92], [7.37, 7.39, 8.77], [3.69, 5.89, 8.46], [7.37, 2.98, 8.91], [3.69, 10.33, 8.75], [1.62, 5.19, 10.39], [2.15, 7.84, 10.22], [5.23, 7.84, 10.22], [5.76, 5.19, 10.39], [7.37, 9.18, 10.54], [3.69, 3.81, 10.78], [0.0, 3.9, 10.68], [3.69, 9.18, 10.49], [5.79, 2.62, 10.95], [5.26, 10.4, 10.95], [2.11, 10.4, 10.95], [1.59, 2.62, 10.95], [5.53, 6.52, 12.47], [1.84, 6.52, 12.47], [5.53, 1.3, 12.47], [1.84, 1.3, 12.47], [0.0, 7.82, 12.47], [3.69, 5.21, 12.47], [3.69, 2.21, 12.47], [0.0, 0.4, 12.47], [3.69, 8.22, 12.47], [0.0, 4.82, 12.47], [5.25, 0.0, 14.03], [5.81, 2.61, 14.03], [1.56, 2.61, 14.03], [2.12, 0.0, 14.03], [3.69, 3.91, 14.32], [0.0, 9.13, 14.32], [3.69, 9.13, 14.32], [0.0, 3.91, 14.32], [2.12, 7.82, 14.6], [1.56, 5.21, 14.6], [5.81, 5.21, 14.6], [5.25, 7.82, 14.6], [1.84, 1.3, 16.16], [5.53, 1.3, 16.16], [1.84, 6.52, 16.16], [5.53, 6.52, 16.16], [3.69, 2.61, 16.16], [0.0, 0.0, 16.16], [0.0, 7.43, 16.16], [3.69, 5.61, 16.16], [0.0, 3.0, 16.16], [3.69, 10.03, 16.16], [1.56, 5.21, 17.72], [2.12, 7.82, 17.72], [5.25, 7.82, 17.72], [5.81, 5.21, 17.72], [0.0, 9.13, 18.0], [3.69, 3.91, 18.0], [0.0, 3.91, 18.0], [3.69, 9.13, 18.0], [5.81, 2.61, 18.28], [5.25, 0.0, 18.28], [2.12, 0.0, 18.28], [1.56, 2.61, 18.28], [5.51, 6.58, 19.83], [1.86, 6.58, 19.83], [5.55, 1.27, 19.83], [1.83, 1.27, 19.83], [7.37, 7.84, 19.87], [3.68, 5.26, 19.79], [3.69, 2.19, 19.83], [-0.0, 0.4, 19.79], [3.69, 8.23, 19.91], [0.0, 4.84, 19.85], [5.27, 10.38, 21.34], [5.83, 2.6, 21.36], [1.54, 2.6, 21.36], [2.11, 10.37, 21.33], [3.69, 3.8, 21.52], [-0.0, 9.15, 21.82], [3.69, 9.18, 21.84], [7.37, 3.92, 21.65], [2.13, 7.85, 22.12], [1.64, 5.17, 21.97], [5.73, 5.18, 21.95], [5.24, 7.85, 22.13], [1.88, 1.33, 23.43], [5.5, 1.33, 23.44], [1.79, 6.42, 23.52], [5.59, 6.41, 23.52], [3.69, 2.82, 23.43], [-0.0, 0.19, 23.4], [0.0, 7.31, 23.57], [3.69, 5.98, 23.94], [7.35, 3.18, 23.52], [3.69, 10.32, 23.54], [1.51, 5.31, 25.25], [5.86, 5.25, 25.2], [3.68, 3.94, 25.39], [7.36, 3.79, 25.42], [5.59, 2.41, 25.51], [1.72, 2.39, 25.45], [5.42, 1.17, 44.76], [7.26, 0.06, 45.08], [7.27, 2.5, 45.04], [7.26, 9.04, 43.52], [5.42, 10.24, 43.26], [5.42, 2.46, 43.24], [5.41, 1.56, 41.34], [7.26, 0.66, 41.32], [7.27, 3.24, 41.49], [7.26, 9.47, 39.67], [5.42, 0.04, 39.67], [5.42, 2.65, 39.67], [5.42, 1.62, 37.89], [7.26, 0.63, 37.89], [7.26, 3.23, 37.9], [7.26, 9.47, 36.12], [5.42, 0.04, 36.12], [5.42, 2.65, 36.12], [5.42, 1.62, 34.34], [7.26, 0.63, 34.34], [7.26, 3.23, 34.34], [7.26, 9.47, 32.56], [5.42, 0.04, 32.56], [5.42, 2.65, 32.56], [5.41, 1.56, 30.84], [7.24, 0.6, 30.83], [7.25, 3.2, 30.83], [7.18, 9.35, 28.77], [5.32, 10.39, 29.0], [5.52, 2.64, 29.02], [5.32, 1.45, 27.4], [7.23, 0.59, 27.34], [0.11, 3.22, 27.29], [5.42, 6.38, 44.76], [7.26, 5.27, 45.08], [7.27, 7.71, 45.04], [7.26, 3.83, 43.52], [5.42, 5.02, 43.26], [5.42, 7.68, 43.24], [5.41, 6.77, 41.34], [7.26, 5.87, 41.32], [7.27, 8.45, 41.49], [7.26, 4.26, 39.67], [5.42, 5.25, 39.67], [5.42, 7.87, 39.67], [5.42, 6.84, 37.89], [7.26, 5.85, 37.89], [7.26, 8.44, 37.9], [7.26, 4.26, 36.12], [5.42, 5.25, 36.12], [5.42, 7.87, 36.12], [5.42, 6.84, 34.34], [7.26, 5.85, 34.34], [7.26, 8.44, 34.34], [7.26, 4.26, 32.56], [5.42, 5.25, 32.56], [5.42, 7.87, 32.56], [5.49, 6.8, 30.84], [7.32, 5.81, 30.75], [7.24, 8.42, 30.75], [7.34, 4.24, 29.07], [5.44, 5.23, 29.04], [5.31, 7.83, 29.07], [5.52, 6.72, 27.4], [7.35, 5.8, 27.49], [6.81, 8.29, 27.09], [1.73, 1.17, 44.76], [3.57, 0.06, 45.08], [3.58, 2.5, 45.04], [3.58, 9.04, 43.52], [1.73, 10.24, 43.26], [1.73, 2.46, 43.24], [1.72, 1.56, 41.34], [3.57, 0.66, 41.32], [3.58, 3.24, 41.49], [3.57, 9.47, 39.67], [1.73, 0.04, 39.67], [1.73, 2.65, 39.67], [1.73, 1.62, 37.89], [3.57, 0.63, 37.89], [3.57, 3.23, 37.9], [3.57, 9.47, 36.12], [1.73, 0.04, 36.12], [1.73, 2.65, 36.12], [1.73, 1.62, 34.34], [3.57, 0.63, 34.34], [3.57, 3.23, 34.34], [3.57, 9.47, 32.56], [1.73, 0.04, 32.56], [1.73, 2.65, 32.56], [1.7, 1.53, 30.86], [3.57, 0.66, 30.91], [3.66, 3.22, 30.8], [3.5, 9.27, 28.73], [1.72, 10.4, 28.99], [1.72, 2.64, 29.12], [1.73, 1.54, 27.42], [3.53, 0.39, 27.18], [3.59, 2.89, 27.36], [1.73, 6.38, 44.76], [3.57, 5.27, 45.08], [3.58, 7.71, 45.04], [3.58, 3.83, 43.52], [1.73, 5.02, 43.26], [1.73, 7.68, 43.24], [1.72, 6.77, 41.34], [3.57, 5.87, 41.32], [3.58, 8.45, 41.49], [3.57, 4.26, 39.67], [1.73, 5.25, 39.67], [1.73, 7.87, 39.67], [1.73, 6.84, 37.89], [3.57, 5.85, 37.89], [3.57, 8.44, 37.9], [3.57, 4.26, 36.12], [1.73, 5.25, 36.12], [1.73, 7.87, 36.12], [1.73, 6.84, 34.34], [3.57, 5.85, 34.34], [3.57, 8.44, 34.34], [3.57, 4.26, 32.56], [1.73, 5.25, 32.56], [1.73, 7.87, 32.56], [1.8, 6.89, 30.79], [3.61, 5.87, 30.84], [3.41, 8.48, 30.73], [3.69, 4.12, 29.0], [1.9, 5.23, 29.01], [1.61, 7.82, 28.88], [1.92, 6.52, 27.35], [3.69, 5.47, 27.14], [3.51, 7.97, 27.14]], "largest_force_eV_per_A": 0.035}, "notes_on_the_results": {"warnings": ["Gd₂Sn₂O₇'s bare levels, and so the dipole, are those of its partly filled plane, and may be far from a real surface's. So may the line-up, where the crystals hardly bond."]}, "run_times": ["structure search with the learned potential PET-MAD and D3 (242 atoms): 992 s on 16 vCPUs (AMD EPYC).", "r²SCAN+rVV10 potentials and edges of a bulk crystal in our DFT code (22 atoms): 8 s on 16 vCPUs (AMD EPYC).", "HSE06 band edges of a bulk crystal in our DFT code (22 atoms): 67 s on 60 vCPUs (AMD EPYC).", "r²SCAN+rVV10 potentials and edges of a bulk crystal in our DFT code (6 atoms): 4 s on 16 vCPUs (AMD EPYC).", "HSE06 band edges of a bulk crystal in our DFT code (6 atoms): 6 s on 16 vCPUs (AMD EPYC).", "r²SCAN+rVV10 relaxation of a slab in our DFT code, 2 runs (110 to 242 atoms): 506 to 5,086 s each on 16 vCPUs (Intel Xeon).", "r²SCAN+rVV10 single point of a slab in our DFT code, 2 runs (110 to 242 atoms): 194 to 1,136 s each on 16 vCPUs (Intel Xeon).", "r²SCAN+rVV10 relaxation of a slab in our DFT code (132 atoms): 74 s on 16 vCPUs (Intel Xeon).", "r²SCAN+rVV10 single point of a slab in our DFT code (132 atoms): 81 s on 16 vCPUs (Intel Xeon)."]}